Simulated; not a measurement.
{"formula": "Ca7Pt4Sn13", "space_group": "P4/m", "property": "orbital make-up of the electronic states", "method": {"name": "r²SCAN, with Löwdin's projections of the states", "program": "our DFT code", "known_error": "In our tests on 61 crystals, our DFT code and VASP agreed within 0.05 eV on a centre and 1 point on a share nine times in ten, but another choice of orbitals often changes a share by 10 to 60% of itself, and typically moves a centre by 0.1 eV, or by 0.3 for an early metal's d and 0.7 for a metal's p."}, "notes": ["Our DFT code projects the states on free atoms' orbitals, made orthogonal by Löwdin's method, and our own script averages over energy, so counts and shares are approximate.", "A shell's centre is the mean energy of the middle 80% of its filled states, over all its element's atoms, and its marks are the means around their 10% and 90% points. Its count includes its share of the bonds, so a formally empty shell has one too.", "Energies are from the Fermi level, and states are counted down to −12 eV, or −17 for Sn 5s and Sn 5p. A shell may have gaps between its marks, so its centre is a mean and needn't be a level. Weight in a distant band can pull a mark far out, and the centre too.", "Densities of states are of both spins, and are converged to about 5%, except beside narrow peaks and in dips. Those at the Fermi level are averaged over about 0.1 eV, so beside a steep edge they take in its tail.", "The rest of the states lies in shells that aren't named, such as most elements' outer s, or in no orbital, as between the atoms. Most metals' empty p shells aren't projected on, so their neighbours' counts and shares take in part of that weight.", "The empty d shell of Ca is projected on for the shares, and not for the counts.", "The d shell of Ca is wide enough to take in part of the neighbours' states, so its weight at the Fermi level can be too high.", "These states are calculated without spin–orbit coupling, which would split Pt 5d and Sn 5p."], "values": {"filled_shells": {"Pt 5d": {"electrons_per_atom": 9.1, "centre_eV": -3.78, "lower_mark_eV": -5.2, "upper_mark_eV": -2.0}, "Sn 5s": {"electrons_per_atom": 1.5, "centre_eV": -7.46, "lower_mark_eV": -9.7, "upper_mark_eV": -2.5}, "Sn 5p": {"electrons_per_atom": 3.1, "centre_eV": -2.79, "lower_mark_eV": -6.6, "upper_mark_eV": -0.6}}, "states_at_the_fermi_level_per_eV_per_atom": 0.43, "mean_states_per_eV_per_atom_in_ranges_from_the_fermi_level": {"−1.5 to 0 eV": 0.48, "−0.3 to 0 eV": 0.47, "0 to 0.3 eV": 0.35, "0 to 1.5 eV": 0.32}, "shares_at_the_fermi_level_percent": {"Sn 5p": 53, "Ca 3d": 22, "Pt 5d": 11, "Sn 5s": 8, "the rest": 6}, "states_at_the_fermi_level_per_eV_per_atom_of_its_element": {"Ca 3d": 0.32, "Pt 5d": 0.28, "Sn 5s": 0.062, "Sn 5p": 0.42}}, "structure": {"cell": {"a": 11.405, "c": 4.693}, "sites": [["Ca", "1a", 0, 0, 0], ["Ca", "2f", 0, 0.5, 0.5], ["Ca", "4k", 0.3302, 0.3313, 0.5], ["Pt", "4j", 0.1211, 0.7208, 0], ["Sn", "1c", 0.5, 0.5, 0], ["Sn", "4j", 0.1131, 0.2899, 0], ["Sn", "4j", 0.2231, 0.5115, 0], ["Sn", "4k", 0.0724, 0.817, 0.5]], "relaxed_in": "r²SCAN", "starting_structure": "a guess, made by putting other elements into another crystal's structure, and relaxing or resizing it with learned potentials"}, "ground_state": {"method": "r²SCAN", "program": "our DFT code", "energy_above_hull_meV_per_atom": 32, "magnetic_order": "none"}, "notes_on_the_results": {"notes": ["Within 1.5 eV of the Fermi level the density of states, per eV and atom and averaged over about 0.1 eV, is highest (0.60) at the lower end of that range. Within 1.5 eV of the Fermi level it is lowest (0.23) at +0.65 eV."]}, "run_times": {"this_property": ["Our DFT code, r²SCAN single point with density of states, 2 runs (24 atoms, 72 k-points, 504-point k-mesh for the density of states): 2.0 to 2.9 min each on 16 vCPUs (Intel Xeon).", "Of these, the runs added for the analysis of the shells (methods run: r²SCAN) used 46 vCPU-minutes.", "Of these, the runs added for the analysis of the Fermi level (methods run: r²SCAN) used 32 vCPU-minutes.", "A calculation may also rest on runs that weren't added for it."]}}